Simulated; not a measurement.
{"what": "One H atom of 5 eV hits a monolayer of WS₂, along the normal, as an ion from a plasma would", "aimed_at": "point 1 of an evenly scattered sequence", "series": "Other records change one of the energy, the projectile, the angle, the aim and the surface.", "method": "Born–Oppenheimer dynamics on r²SCAN forces from plane-wave PAW DFT in VASP, at a cutoff of 400 eV, with the PAW files S_GW, W_sv_GW and H_GW, the Γ point, Gaussian smearing of 0.08 eV and no dipole correction. Our script moved the atoms by velocity Verlet, with a varying time step. The slab was relaxed in r²SCAN, to forces of 0.01 eV/Å, and starts at rest, with no thermal or zero-point motion. The H arrives as a neutral atom with 5 eV far from the surface, and stands for an ion that has been neutralised on its way in. It starts spin-polarised, and the total spin is free to change. Atoms over 7.1 Å to the side of the first contact have a weak friction, which takes up what would have spread sideways, unless the projectile has touched them or they're off their sites. Spin-polarised states are tried as atoms come loose. They're also tried every 70 steps while a bond is broken. From 33 fs on, up to 32 more trials come every four steps while a recoil of B, C, N, O, S, Se, Mo or W that has been torn from its bonds has no moment, or has come back with a high spin (when a lower one is tried), and up to 20 of them every ten steps while a bond is broken and there's no spin. A torn recoil counts as loose. If a trial's state is lower, and the atom or group that gains the moment is loose, that gets the difference back as motion, having been pulled back by too high a state. Otherwise the difference is lost. Whatever comes clear of the slab is taken out of the cell, and its energy is corrected for the rest of its way by calculating it and the slab apart. The run ends 60 fs after the last atom had 1 eV or was on its way out, or at a limit of time or steps. It goes on for up to 510 fs after the hardest collision while a halogen, or a projectile heavier than He, is driven in and most of the energy is potential, since it may then rebound. If a bond has changed, or the slab has gained or lost an atom, it's then relaxed with its back held, which is a sudden quench.", "surface": "The sheet has the bulk crystal's lattice, and hangs free. For this impact it was repeated sideways, to 2.25 times the area. The cell is W₃₆S₇₂, over 313 Å², and 3.1 Å thick.", "known_errors": "This is one trajectory, and no yield or mean. The first collision changes smoothly with the aim and the energy, but what leaves and what damage stays can change wholly with a shift of a few tenths of an Å, as a real surface's vibrations would bring. The surface is undamaged, where one under a plasma is soon disordered. The electrons stay in their ground state, so an ion's neutralisation energy and any heating of the electrons are left out. Along the part of its path that lies no more than 1 Å outside the slab, Lindhard and Scharff's formula puts the projectile's loss to them at 0.2 eV (3% of its energy), which is only a rough guide for so slow an atom, and ignores the slab's gap, which should lessen it. The usual cells' sizes and frictions were tested with the learned potential NEP89 and a ZBL repulsion, on 780 impacts of Ar at 25 to 75 eV on 13 surfaces, against cells of about 800 to 1,500 atoms, which for the amorphous ones were wider but no deeper. The projectile's fate was the same in 97%, and the energy that it kept differed by a mean 0.4% of the impact's. Where either cell lost an atom off its top, both lost as many in about 70%. The counts of broken bonds differed by 28% of their mean. The sheet has no substrate, which would stiffen it, and could catch or send back what passes through. This sort of impact hasn't been checked against measurements.", "depths": "Depths count down from the host's top, which is the highest atom of its own elements in the slab at rest, outside any loose molecule, and are negative above that. Bonds are judged by distance.", "first_atoms_near_the_line_of_flight_in_r²SCAN": [{"atom": "S", "depth_Å": 0.0, "off_the_line_by_Å": 0.49, "bonded_to": "3 W", "its_shortest_bond_Å": 2.41, "Bader_charge_e": -0.7}, {"atom": "W", "depth_Å": 1.56, "off_the_line_by_Å": 1.42, "bonded_to": "6 S", "its_shortest_bond_Å": 2.41, "Bader_charge_e": 1.41}, {"atom": "W", "depth_Å": 1.56, "off_the_line_by_Å": 1.91, "bonded_to": "6 S", "its_shortest_bond_Å": 2.41, "Bader_charge_e": 1.41}, {"atom": "S", "depth_Å": 3.13, "off_the_line_by_Å": 0.49, "bonded_to": "3 W", "its_shortest_bond_Å": 2.41, "Bader_charge_e": -0.7}], "outcome_in_r²SCAN": "The H is reflected, and keeps 4.68 eV (93.6% of its energy). Nothing else leaves within 96 fs. No bond is left broken or new.", "the_trajectory_in_r²SCAN": {"fs": 96, "steps": 131, "the_projectile's_greatest_depth_Å": -0.77, "its_closest_approaches_Å": {"S": 0.99, "W": 2.64}, "what_came_clear": [{"what": "H", "through": "the top", "clear_after_fs": 33, "kinetic_energy_far_away_eV": 4.68, "degrees_from_the_normal": 75, "turned_by_degrees": 105, "cost_of_the_rest_of_its_way_when_taken_out_eV": 0.04}], "greatest_kinetic_energy_of_one_of_the_slab's_atoms_eV": {"S": {"in_the_trajectory": 0.31, "from_a_head-on_collision_of_two_free_atoms": 0.59}, "W": {"in_the_trajectory": 0.05, "from_a_head-on_collision_of_two_free_atoms": 0.11}}, "where_the_energy_is_at_the_end_eV": {"the_motion_of_all_that_left": 4.68, "the_motion_of_all_that_stayed": 0.19, "potential_energy": 0.1, "taken_up_by_friction": 0.0, "lost_by_the_total's_error": 0.03}, "some_steps": {"columns": ["fs", "the projectile's depth, Å", "its kinetic energy, eV", "its nearest atom, Å", "the slab's kinetic energy, eV", "the potential energy, eV"], "rows": [[0.3, -2.96, 5.03, "S 3.00", 0.0, -0.03], [2.3, -2.33, 5.04, "S 2.38", 0.0, -0.04], [4.3, -1.7, 5.04, "S 1.77", 0.0, -0.04], [6.4, -1.07, 4.38, "S 1.18", 0.0, 0.6], [7.8, -0.78, 1.43, "S 0.99", 0.1, 3.53], [9.2, -0.82, 4.37, "S 1.25", 0.3, 0.31], [11.3, -1.01, 4.64, "S 1.87", 0.28, 0.09], [13.4, -1.21, 4.85, "S 1.61", 0.25, -0.1], [17.6, -1.6, 4.73, "S 1.61", 0.18, 0.09], [21.8, -1.96, 4.76, "S 2.39", 0.1, 0.13], [28.0, -2.48, 4.73, "S 2.52", 0.04, 0.21], [32.2, -2.83, 4.72, "S 3.11", 0.06, 0.19], [75.2, null, null, null, 0.05, 0.25]]}}, "the_hardest_collision": {"about": "The step with the greatest force on the projectile, before anything had left. Its potential energy counts from the slab at rest and the projectile far away, and is a single point in each method on r²SCAN's structures.", "fs": 7.8, "depth_Å": -0.78, "nearest_atom": "S", "distance_Å": 0.99, "r²SCAN_force_eV_per_Å": 25.2, "the_projectile's_kinetic_energy_eV": 1.43, "potential_energy_eV": {"r²SCAN": 3.53, "r²SCAN+rVV10": 3.5, "PBEsol": 3.48, "RPBE": 3.75}, "the_methods'_spread": "0.27 eV, which is 5% of the impact's energy"}, "starting_structure": {"about": "36 atoms at and beneath the first contact, relaxed in r²SCAN. All places are in Cartesian Å, with x and y from the aim, and z from the host's top. The line of flight crosses x = y = 0 at z = 2.00.", "cell": [[-9.512, 16.475, 0.0], [-9.512, -16.475, 0.0], [0.0, 0.0, 17.1]], "r²SCAN_gap_on_these_k-points_eV": 2.03, "atoms": ["S -0.49 -0.01 0.00", "S 2.68 -0.01 0.00", "S 1.10 2.73 0.00", "S 1.10 -2.76 0.00", "S -2.08 2.73 0.00", "S -2.08 -2.76 0.00", "S -3.66 -0.01 0.00", "S 4.27 2.73 0.00", "S 4.27 -2.76 0.00", "S -0.49 5.48 0.00", "S -0.49 -5.50 0.00", "S 5.85 -0.01 0.00", "S -5.25 2.73 0.00", "S -5.25 -2.76 0.00", "W 1.09 0.90 -1.56", "W -0.49 -1.84 -1.56", "W -2.08 0.90 -1.56", "W 2.68 -1.84 -1.56", "W -0.49 3.65 -1.56", "W -3.66 -1.84 -1.56", "W 4.27 0.90 -1.56", "W 2.68 3.65 -1.56", "W 1.09 -4.59 -1.56", "W -2.08 -4.59 -1.56", "W -3.66 3.65 -1.56", "W -5.25 0.90 -1.56", "S -0.49 -0.01 -3.13", "S 2.68 -0.01 -3.13", "S 1.09 2.73 -3.13", "S 1.09 -2.76 -3.13", "S -2.08 2.73 -3.13", "S -2.08 -2.76 -3.13", "S -3.66 -0.01 -3.13", "S 4.27 2.73 -3.13", "S 4.27 -2.76 -3.13", "S -0.49 5.48 -3.13"]}, "run_times": ["r²SCAN relaxation in VASP (108 atoms): 1,420 s on 32 vCPUs (Intel Xeon).", "single points of a free atom or molecule in VASP, in several spin states (r²SCAN) (1 atoms): 30 s on 16 vCPUs (AMD EPYC).", "a leg of a r²SCAN trajectory in VASP, 5 runs (109 atoms): 1,071 to 13,610 s each on 32 vCPUs (AMD EPYC, Intel Xeon).", "single points in VASP (r²SCAN, r²SCAN+rVV10, PBEsol, RPBE), 2 runs (108 to 109 atoms): 535 to 996 s each on 32 vCPUs (AMD EPYC, Intel Xeon).", "single points of a free atom or molecule in VASP, in several spin states (r²SCAN, r²SCAN+rVV10, PBEsol, RPBE) (1 atoms): 65 s on 16 vCPUs (AMD EPYC).", "r²SCAN single point in VASP, with Bader's charges by critic2 (108 atoms): 315 s on 32 vCPUs (AMD EPYC)."]}